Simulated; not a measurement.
{"formula": "NaOsF8", "space_group": "P4/nmm", "property": "a calculation that gave no result", "of": {"calculation": "magnetocrystalline anisotropy", "settings": {"functional": "r2SCAN", "self-consistent": false}}, "method": {"name": "magnetocrystalline anisotropy, for the crystal as relaxed in r²SCAN", "program": "dft"}, "notes": ["The remaining notes are on the crystal's structure and ground state.", "The magnetic orders were compared without spin–orbit coupling, which is strong on Os, and can change which is lowest.", "r²SCAN can choose the wrong magnetic order, or give one to a crystal that really has none."], "caution": "The crystal's structure or ground state is in some doubt; see the notes after the results.", "structure": {"origin_choice": 2, "cell": {"a": 7.114, "c": 4.799}, "sites": [["Na", "2a", 0.75, 0.25, 0], ["Os", "2c", 0.25, 0.25, 0.3994], ["F", "8i", 0.25, 0.0231, 0.6057], ["F", "8j", 0.0911, 0.0911, 0.1828]], "relaxed_in": "r²SCAN", "starting_structure": "a guess, made by putting other elements into another crystal's structure, and relaxing or resizing it with learned potentials"}, "ground_state": {"method": "r²SCAN", "program": "dft", "energy_above_hull_meV_per_atom": 0, "magnetic_order": "antiferromagnetic"}, "notes_on_the_results": {"notes": ["The anisotropy is not settled, since the spins' response to spin–orbit coupling could not be solved in second variation. Self-consistent runs, which don't need that response, weren't made.", "The remaining notes are on the crystal's structure and ground state.", "Without a U, the gap in r²SCAN of a compound with moments on an open d shell can be several times too narrow."]}, "run_times": {"this_calculation": ["r²SCAN single point with force-theorem magnetic anisotropy, stopped by an error (40 atoms, 32 k-points, spin-polarised): 59 s on 16 vCPUs (Intel Xeon).", "r²SCAN single point (40 atoms, 32 k-points, spin-polarised): 14 s on 16 vCPUs (Intel Xeon).", "pymatgen, Ewald sums of magnetic dipoles: 1 s on 4 vCPUs (Intel Xeon).", "Together these used 20 vCPU-minutes."]}}